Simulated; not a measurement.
{"formula": "Ba2Ga2O5", "space_group": "Imma", "property": "effective masses", "method": {"name": "r²SCAN without spin–orbit coupling or phonons, as the bare bands' conductivity masses, averaged over each edge's carriers at 300 K", "program": "The DFT code and BoltzTraP2 26.3.1", "known_error": "In our tests against HSE06 with spin–orbit coupling, r²SCAN's mean masses were 8% off for the electrons of 12 semiconductors and 13% off for the holes of nine, which were mostly too light."}, "notes": ["A carrier's mass is the harmonic mean over directions.", "The distance to the next band is the least at one k-point, among the states within 0.1 eV of the edge.", "Values are capped at 50 mₑ. A heavier mass is only rough, and the interpolation's noise can make it far too light.", "Coordinates of k are in the reciprocal axes of the conventional cell.", "The remaining notes are on the crystal's structure and ground state.", "The gap in r²SCAN is typically 20 to 30% too narrow, by our tests."], "caution": "The crystal's structure or ground state is in some doubt; see the notes after the results.", "values": {"electron_mass_mₑ": 0.25, "electron_masses_by_direction_mₑ": {"along b": 0.23, "along c": 0.26, "along a": 0.27}, "electron_density_of_states_mass_mₑ": 0.24, "effective_density_of_conduction_states_at_300_K_per_cm3": 3e+18, "conduction_bottom_at": "Γ", "distance_to_the_next_conduction_band_eV": 2.6, "hole_mass_mₑ": 2.0, "hole_masses_by_direction_mₑ": {"along a": 0.71, "along c": 9.9, "along b": "over 50"}, "hole_density_of_states_mass_mₑ": 5.8, "effective_density_of_valence_states_at_300_K_per_cm3": 3.5e+20, "valence_top_at": "zone-boundary point k = (0, 1, 0)", "distance_to_the_next_valence_band_eV": 0.0}, "structure": {"cell": {"a": 5.769, "b": 15.347, "c": 5.87}, "sites": [["Ba", "8h", 0, 0.1176, 0.5007], ["Ga", "4a", 0, 0, 0], ["Ga", "4e", 0, 0.25, 0.0579], ["O", "4c", 0.25, 0.25, 0.25], ["O", "8g", 0.25, 0.0073, 0.25], ["O", "8h", 0, 0.1392, 0.9424]], "relaxed_in": "r²SCAN", "starting_structure": "a guess, made by putting other elements into another crystal's structure, and relaxing or resizing it with learned potentials"}, "ground_state": {"method": "r²SCAN", "program": "dft", "energy_above_hull_meV_per_atom": 100, "magnetic_order": "none"}, "notes_on_the_results": {"notes": ["The valence band comes within 0.02 eV of its top at Γ too.", "Holes, whose edge lies at the zone-boundary point k = (0, 1, 0): 0.71 mₑ along a, 9.92 along c and 490 along b, with a harmonic mean of 1.98. Their band comes within 0.02 eV of that edge at Γ, where the gap counts as direct. Their density-of-states mass, with all bands and valleys, is 5.77 mₑ. At the edge's own wavevector, the next band lies 0.24 eV lower. Among the states within 0.1 eV of the edge, that vertical distance falls to zero.", "The remaining notes are on the crystal's structure and ground state.", "Learned potentials relaxed some other structures of this formula and put them higher, and DFT didn't calculate them, so one may still be lower."]}, "run_times": {"this_property": ["r²SCAN single point with band energies (18 atoms, 32 k-points, bands at 40 k-points): 16 s on 4 vCPUs (AMD EPYC).", "r²SCAN single point with band energies, 5 runs (18 atoms, 32 k-points): from 10 s (bands at 84 k-points) to 21 s (bands at 252 k-points) on 16 vCPUs (AMD EPYC), summing to 76 s.", "BoltzTraP2, band interpolation and Boltzmann transport (18 atoms, 6 bands, 542 irreducible k-points): 14 s on 4 vCPUs (Intel Xeon).", "Together these used 22 vCPU-minutes."]}}